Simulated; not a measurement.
{"formula": "La2Ir9Al16", "space_group": "Immm", "property": "Bader charges", "method": {"name": "r²SCAN, with Bader's analysis of the density", "program": "our DFT code", "known_error": "In our tests on over 100 crystals, our DFT code's and VASP's mean charges of an element differed by 0.01 e in the median, and by about 0.3 e at most, in perchlorates, where our DFT code's match a calculation with all the electrons."}, "notes": ["Sites are numbered by element in the order of the structure's list, and are given only where an element's atoms differ by 0.05 e or more.", "A Bader charge is not an oxidation state: in a salt it's usually smaller, and in an alloy it also counts how the atoms share the space.", "Our own script averages the atoms' charges, and gives any maximum of the density on a bond between two like atoms of a non-metal or metalloid to those atoms.", "Electrons between the atoms, as in an electride, count as an atom's unless the density has a maximum there.", "The values leave out spin–orbit coupling."], "structure": {"cell": {"a": 4.127, "b": 11.29, "c": 18.817}, "sites": [["La", "4i", 0, 0, 0.2341], ["Ir", "2a", 0, 0, 0], ["Ir", "4h", 0, 0.2899, 0.5], ["Ir", "4j", 0.5, 0, 0.3827], ["Ir", "8l", 0, 0.3166, 0.339], ["Al", "4g", 0, 0.3802, 0], ["Al", "4j", 0.5, 0, 0.0823], ["Al", "8l", 0, 0.1248, 0.4003], ["Al", "8l", 0, 0.1734, 0.0836], ["Al", "8l", 0, 0.3053, 0.2044]], "relaxed_in": "r²SCAN", "starting_structure": "a guess, made by putting other elements into another crystal's structure, and relaxing or resizing it with learned potentials"}, "values": {"mean_charges_e": {"La": 1.56, "Ir": -3.82, "Al": 1.95}, "charges_of_unlike_sites_e": {"Ir1": -3.56, "Ir2": -3.05, "Ir3": -4.56, "Ir4": -3.89, "Al1": 1.86, "Al2": 2.01, "Al3": 2.03, "Al4": 2.05, "Al5": 1.8}, "mean_basin_volumes_Å3": {"La": 20.8, "Ir": 32.9, "Al": 6.3}}, "ground_state": {"method": "r²SCAN", "program": "our DFT code", "energy_above_hull_meV_per_atom": 2, "magnetic_order": "none"}, "run_times": {"this_property": ["Our DFT code, r²SCAN single point with Bader charges (27 atoms, 216 k-points): 52 s on 16 vCPUs (Intel Xeon)."]}}